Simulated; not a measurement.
{"formula": "Ag3InAl2Se6", "space_group": "I-4", "property": "effective masses", "method": {"name": "r²SCAN+rVV10 without spin–orbit coupling or phonons, as the bare bands' conductivity masses, averaged over each edge's carriers at 300 K", "program": "The DFT code and BoltzTraP2 26.3.1", "known_error": "In our tests against HSE06 with spin–orbit coupling, r²SCAN's mean masses were 8% off for the electrons of 12 semiconductors and 13% off for the holes of nine, which were mostly too light."}, "notes": ["A carrier's mass is the harmonic mean over directions.", "The distance to the next band is the least at one k-point, among the states within 0.1 eV of the edge.", "Spin–orbit coupling on its heavy atoms can change the masses markedly.", "The remaining notes are on the crystal's structure and ground state.", "r²SCAN+rVV10 puts Cu's and Ag's filled d levels too high, so such a compound's gap is typically 0.6 to 1.1 eV too narrow, and can close."], "structure": {"cell": {"a": 6.024, "c": 33.53}, "sites": [["Ag", "2a", 0, 0, 0], ["Ag", "2c", 0, 0.5, 0.25], ["Ag", "4e", 0, 0, 0.3365], ["Ag", "4f", 0, 0.5, 0.5792], ["In", "4e", 0, 0, 0.166], ["Al", "2b", 0, 0, 0.5], ["Al", "2d", 0, 0.5, 0.75], ["Al", "4f", 0, 0.5, 0.0804], ["Se", "8g", 0.2134, 0.2517, 0.4601], ["Se", "8g", 0.2269, 0.2609, 0.12], ["Se", "8g", 0.2319, 0.2677, 0.7902]], "relaxed_in": "r²SCAN+rVV10", "starting_structure": "a guess, made by putting other elements into another crystal's structure, and relaxing or resizing it with learned potentials"}, "values": {"electron_mass_mₑ": 0.15, "electron_masses_by_direction_mₑ": {"in the ab plane": 0.16, "along c": 0.15}, "electron_density_of_states_mass_mₑ": 0.15, "effective_density_of_conduction_states_at_300_K_per_cm3": 1.4e+18, "conduction_bottom_at": "Γ", "distance_to_the_next_conduction_band_eV": 1.22, "hole_mass_mₑ": 1.2, "hole_masses_by_direction_mₑ": {"in the ab plane": 1.4, "along c": 0.9}, "hole_density_of_states_mass_mₑ": 1.5, "effective_density_of_valence_states_at_300_K_per_cm3": 4.5e+19, "valence_top_at": "Γ", "distance_to_the_next_valence_band_eV": 0.01}, "ground_state": {"method": "r²SCAN+rVV10", "program": "dft", "energy_above_hull_meV_per_atom": 1, "magnetic_order": "none"}, "run_times": {"this_property": ["r²SCAN+rVV10 single point with band energies, 6 runs (24 atoms, 25 k-points): from 22 s (bands at 21 k-points) to 3.8 min (bands at 320 k-points) on 16 vCPUs (AMD EPYC), summing to 12 min.", "BoltzTraP2, band interpolation and Boltzmann transport (24 atoms, 7 bands, 610 irreducible k-points): 11 s on 4 vCPUs (AMD EPYC).", "Together these used 3.1 vCPU-hours."]}}